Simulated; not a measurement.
{"film": "amorphous In–Ga oxide (In:Ga = 2:1)", "defect": "an added N₂ molecule", "series": "N₂ molecules in amorphous In–Ga oxide (In:Ga = 2:1), from site to site", "method": "Plane-wave PAW DFT in our DFT code, at the one k-point (¼, ¼, ¼) and at the film's own fixed lattice. r²SCAN found the structures, with the middle of a smooth cutoff at 330 eV in the searches and then at 540 eV. HSE06, DD-PBE0 and HISS are single points at those structures, at 510 eV. DD-PBE0 has 1/ε∞ = 0.259 of exact exchange, by the film's calculated ε∞, and HISS is a double range-separated hybrid. An even number of electrons was relaxed without spin, and then tested for a lower magnetic state in r²SCAN, but not in the hybrids. \"HSE06, relaxed\" is no single point, but has each structure converged again in HSE06. At each charge DFT relaxed starting structures about the site. Where a first round of those gave a form of the wanted sort, with an even number of electrons, a learned potential proposed more. The lowest form of that sort was taken, which needn't be the lowest in the cell. Where hops were searched, it then settled, step by step, into any lower minimum that it reaches with its charge kept, either over less than 0.2 eV or, if that minimum is no hop away, by a way no higher than its lowest hop. The film wasn't annealed about it. Only whole, neutral N₂ was searched. The first starts lay within about 3.5 Å of the chosen O, and were followed wherever they relaxed to. No dispersion correction was added, which would lower a molecule's energy in the film. Its turning and rattling are treated as harmonic vibrations, which is crude in a wide void. A hop moves the defect by over 1.5 Å, or changes which anions are bonded to each other. It keeps its charge all the way, and in r²SCAN has a barrier back of at least 0.15 eV. Ways on which the charge leaves for a band weren't aimed at, and don't count. A hop may only cross the void that it's in, and leaving that can take several times as much, so the lowest doesn't show how mobile it is. It starts beside its cell's widest void, so the barriers to leaving that are probably higher than those between narrower places. A hop's barrier is r²SCAN's highest saddle over the start, with no zero-point energy or correction for images. Where it has several, those within 0.1 eV of that one were tested too, and some lower ones, as where its prefactor is large. Its rate adds the waiting time over any of them that lengthens the wait by a quarter or more in some method. An untested one may still be the slowest. A rate is along that one way, and counts no time in any minimum but the start. A hop's end may fall further. A single hop may be undone, so these aren't the activation energies of diffusion. Climbing-image nudged elastic bands (NEBs) ran towards the likeliest neighbouring minima. A saddle was sought at each hump, and any that converged was relaxed down both sides, until saddles, or NEBs with no hump, joined the two ends, or a few rounds had run. The lowest hops found are given, with each sort of end in turn. Rates are from harmonic transition-state theory with quantum modes and no thermal expansion, times Skodje and Truhlar's tunnelling factor for a parabolic barrier. A prefactor is one saddle's rate divided by exp(−barrier/kT), so it includes the zero-point energy, which the barrier leaves out. Every method's rate has r²SCAN's prefactor, in which any other mode within 15 cm⁻¹ of zero counts as 15. The modes are the whole cell's, at the lower cutoff. Structures and charges are r²SCAN's. A way that was still unjoined after a few rounds of NEBs was dropped, unless those put it under every joined hop, in which case more were run. In, Ga and Zn count as bonded to O, F or N within 2.65, 2.35 and 2.5 Å, and to Cl within 0.35 more. Two anions are bonded within 2.1 Å, or 2.3 with Cl. A metal's count of O leaves out an added O₂. Its bond to O is broken or made if it passes that length by 0.15 Å on both sides.", "film's_making": "The film is modelled by 8 cubic, periodic and stoichiometric cells of 180 atoms, with no surface and no hydrogen of their own. A learned potential cooled each from a melt, at 10 K/ps from 1,900 to 700 K, at no pressure. r²SCAN relaxed the cells to zero pressure, though a cube keeps a shear stress of about 1 GPa, and aged them: it put a vacancy (neutral, and +2) or a proton at each O, or a hydride beside each metal atom, relaxed, undid that and relaxed again, and kept any form that was over 0.04 eV lower with no O–O or metal–metal bond. A wider search can still find lower ones. A sputtered or ALD film isn't made so, and its structure may differ.", "known_errors": "At 14 sites of seven such defects in two compositions, r²SCAN's search was repeated with about twice the starts and paths. Two, of F and Cl in an O's place, found lower starts and hadn't ended. Of the others' 14 lowest barriers, eight stayed within 0.05 eV, and six fell, by 3 to 23%, so a lower hop is often missed. Converged again in cells four times as large, in r²SCAN at the lower cutoff, 13 barriers moved by 0.06 eV (root mean square; 4% of their mean), and one of them by about 20%. Another, which moves 26 atoms, didn't converge there. At the same structures, 94 r²SCAN barriers, none of them O₂'s, differed in VASP by 0.05 eV (root mean square; 4% of their mean), and the oxide ion's by 9%. Against the RPA at the same structures, 131 barriers of F, Cl, N₂ and the oxide ion differed by 8% in r²SCAN, 4% in HSE06, 5% in DD-PBE0 and 14% in HISS (root mean squares, over their mean of 1.3 eV). These defects' prefactors weren't tested, and nor was the harmonic approximation.", "lab_check": "We know of no measured barrier or rate that is surely this defect's, so these values are unchecked.", "cell": {"atoms": "In48 Ga24 O108", "side_Å": 13.28, "film's_density_g/cm³": 6.44}, "site": "cell 6, site 177, an O that was chosen beside its cell's widest void", "charges": [{"charge": "0", "start": {"it_is": "an N₂ molecule", "bonds": ["N–N at 1.094 Å"], "its_anions": [{"atom": "N", "its_metals_(and_how_many_O_each_has)": "In at 2.45 Å (5 O)", "Bader_charge_e": -0.07}, {"atom": "N", "its_metals_(and_how_many_O_each_has)": "none", "Bader_charge_e": -0.02}]}, "search": "24 relaxations at neighbouring places, 27 NEBs and 15 saddles, some of which may be the same", "hops": [{"hop": "N₂ moves to another place", "its_move_Å": 3.89, "saddles_on_the_way": 1, "film's_change": {"furthest_move": "N by 4.24 Å", "move_over_0.5_Å": "2 N and 3 O", "bonds_broken": "1 In–O and 2 Ga–O"}, "saddle": {"its_unstable_mode_moves_most": "N", "bonds": ["N–N at 1.107 Å"], "its_anions": [{"atom": "N", "its_metals_(and_how_many_O_each_has)": "In at 2.59 Å (4 O)", "Bader_charge_e": 0.0}, {"atom": "N", "its_metals_(and_how_many_O_each_has)": "In at 2.26 Å (5 O)", "Bader_charge_e": -0.15}], "atoms_within_3.5_Å_of_the_moving_N_xyz": "N 0.00 0.00 0.00; N 1.08 -0.05 0.22; O 0.42 0.89 -1.88; In -0.94 -2.41 0.17; O 0.53 -2.05 1.67; O -0.04 2.74 0.02; In 1.49 -0.23 2.44; Ga 1.45 2.39 -1.14; O -2.40 -1.73 -1.08; In 1.66 -0.58 -2.68; O -0.31 0.78 3.28; O 2.00 1.76 2.10; In 0.08 2.66 2.17; O 0.36 -2.28 -2.62", "imaginary_wavenumber_cm⁻¹": 99}, "end": {"it_is": "an N₂ molecule", "bonds": ["N–N at 1.100 Å"], "its_anions": [{"atom": "N", "its_metals_(and_how_many_O_each_has)": "In at 2.52 Å (5 O)", "Bader_charge_e": -0.04}, {"atom": "N", "its_metals_(and_how_many_O_each_has)": "In at 2.49 Å (5 O)", "Bader_charge_e": -0.11}]}, "end_over_the_start_eV": {"r²SCAN": 0.99, "HSE06": 0.98, "DD-PBE0": 0.97, "HISS": 0.88, "HSE06, relaxed": 1.0}, "barrier_eV": {"r²SCAN": 1.76, "HSE06": 1.78, "DD-PBE0": 1.79, "HISS": 1.81, "HSE06, relaxed": 1.8}, "barrier's_range_across_methods": {"eV": 0.05, "percent_of_their_mean": 3}, "zero-point_change_eV": 0.03, "rates": {"100 °C": {"prefactor_THz": 0.17, "log10_of_the_rate_per_second": {"r²SCAN": -12.6, "HSE06": -12.9, "DD-PBE0": -12.9, "HISS": -13.3, "HSE06, relaxed": -13.1}, "range_in_decades": 0.7}, "250 °C": {"prefactor_THz": 0.18, "log10_of_the_rate_per_second": {"r²SCAN": -5.7, "HSE06": -5.9, "DD-PBE0": -6.0, "HISS": -6.2, "HSE06, relaxed": -6.1}, "range_in_decades": 0.5}, "400 °C": {"prefactor_THz": 0.18, "log10_of_the_rate_per_second": {"r²SCAN": -1.9, "HSE06": -2.1, "DD-PBE0": -2.1, "HISS": -2.3, "HSE06, relaxed": -2.2}, "range_in_decades": 0.4}}}], "barriers_of_the_other_hops_that_were_found,_in_r²SCAN_at_the_lower_cutoff_eV": [2.44, 3.19], "notes": ["While its hops were searched, it settled 0.07 eV under the first search's lowest form, in r²SCAN, and they start from there."]}], "note_on_the_runs": "A run of rough relaxations has up to four, with the time of all and the steps of the longest.", "run_times": ["rough r²SCAN relaxations of a search, in our DFT code, 6 runs (182 atoms): 733 to 1,149 s each on 4 vCPUs (AMD EPYC, AMD EPYC 9755).", "rough r²SCAN bands, with their saddles and descents, in our DFT code, 27 runs (182 atoms): 191 to 15,569 s each on 4 vCPUs (AMD EPYC, AMD EPYC 9755, Intel Xeon).", "r²SCAN saddle search and single point, in our DFT code (182 atoms): 360 s on 8 vCPUs (Intel Xeon).", "single points in HSE06, DD-PBE0, HISS, with the search for lower states, in our DFT code, 2 runs (182 atoms): 45 to 62 s each on one H100.", "HSE06 saddle search and single point, in our DFT code (182 atoms): 43 s on one H100.", "r²SCAN relaxation and single point, in our DFT code (182 atoms): 222 s on 8 vCPUs (AMD EPYC).", "HSE06 relaxation and single point, in our DFT code (182 atoms): 34 s on one H100.", "the whole cell's rough r²SCAN force constants, by finite differences, in our DFT code, 2 runs (182 atoms): 239 to 244 s each on one H100."]}